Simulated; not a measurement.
{"title": "GaCl₃(g) → GaCl₂* + Cl*, at the two atoms of one dimer (bare As and bare As) on GaAs(001)-c(4×4)β", "sort": "dissociative adsorption", "series": [{"series": "dissociative adsorption, as the reaction changes (crystal: GaAs; face: (001)-c(4×4)β; cover of the other sites: none; at the two atoms of one dimer (bare As and bare As))", "what_changes": "the reaction", "here": "GaCl₃(g) → GaCl₂* + Cl*"}, {"series": "dissociative adsorption, as the crystal changes (reaction: GaCl₃(g) → GaCl₂* + Cl*; face: (001)-c(4×4)β; cover of the other sites: none; at the two atoms of one dimer (bare As and bare As))", "what_changes": "the crystal", "here": "GaAs"}, {"series": "dissociative adsorption, as the face changes (reaction: GaCl₃(g) → GaCl₂* + Cl*; crystal: GaAs; cover of the other sites: none)", "what_changes": "the face", "here": "(001)-c(4×4)β, at the two atoms of one dimer (bare As and bare As)"}], "method": "The structures were to be converged with r²SCAN+rVV10 on a slab, in the DFT code, after any search for them with a learned potential.", "no_result": "A fragment took another site first. Nor did the potential find a product that holds together.", "run_times": ["relaxations with the learned potential PET-MAD and D3(BJ) (74 atoms): 26 s on 8 vCPUs (AMD EPYC).", "search for the step's paths with the learned potential PET-MAD and D3(BJ) (78 atoms): 698 s on 16 vCPUs (AMD EPYC).", "r²SCAN+rVV10 relaxation, with the learned potential PET-MAD choosing the steps, 2 runs (74 to 78 atoms): 61 to 124 s each on 16 vCPUs (AMD EPYC, Intel Xeon 6975P-C).", "r²SCAN+rVV10 single point, with a search for lower electronic states, 2 runs (74 to 78 atoms): 113 to 122 s each on 16 vCPUs (AMD EPYC).", "r²SCAN+rVV10 relaxation of a molecule in the DFT code, with the learned potential PET-MAD choosing the steps (4 atoms): 15 s on 8 vCPUs (AMD EPYC).", "r²SCAN+rVV10 single point of a molecule in the DFT code, with a search for lower electronic states (4 atoms): 17 s on 8 vCPUs (AMD EPYC).", "r²SCAN+rVV10 search for saddles and their ends in the DFT code, with the learned potential PET-MAD choosing the steps (78 atoms): 3,445 s on 16 vCPUs (AMD EPYC 9755).", "search for the lowest product with the learned potential PET-MAD and D3(BJ) (78 atoms): 216 s on 16 vCPUs (AMD EPYC)."]}